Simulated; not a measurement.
{"formula": "Ag2ZrAl", "space_group": "Fm-3m", "property": "Bader charges", "method": {"name": "r²SCAN, with Bader's analysis of the density", "program": "our DFT code", "known_error": "In our tests on over 100 crystals, our DFT code's and VASP's mean charges of an element differed by 0.01 e in the median, and by about 0.3 e at most, in perchlorates, where our DFT code's match a calculation with all the electrons."}, "notes": ["A Bader charge is not an oxidation state: in a salt it's usually smaller, and in an alloy it also counts how the atoms share the space.", "Our own script averages the atoms' charges, and gives any maximum of the density on a bond between two like atoms of a non-metal or metalloid to those atoms.", "Electrons between the atoms, as in an electride, count as an atom's unless the density has a maximum there."], "structure": {"cell": {"a": 6.599}, "sites": [["Ag", "8c", 0.25, 0.25, 0.25], ["Zr", "4a", 0, 0, 0], ["Al", "4b", 0.5, 0.5, 0.5]], "relaxed_in": "r²SCAN", "starting_structure": "a guess, made by putting other elements into a known structure and scaling its cell"}, "values": {"mean_charges_e": {"Ag": -1.12, "Zr": 1.55, "Al": 0.69}, "mean_basin_volumes_Å3": {"Ag": 21.8, "Zr": 14.6, "Al": 13.7}}, "ground_state": {"method": "r²SCAN", "program": "our DFT code", "energy_above_hull_meV_per_atom": 110, "magnetic_order": "none"}, "run_times": {"this_property": ["Our DFT code, r²SCAN single point with Bader charges (4 atoms, 14×14×14 k-mesh): 8 s on 4 vCPUs (AMD EPYC)."]}}